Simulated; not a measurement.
{"material": "C2/c ZnSiO₃(110) on P2₁/m V₂O₅(001)", "family": "junctions of semiconductors and insulators", "design": {"substrate": "V2O5", "film": "ZnSiO3", "fit": 1}, "method": "One abrupt interface between two stoichiometric slabs in vacuum, at 0 K, with the film strained to the substrate. Indices are on the axes of each space group's standard setting. Each crystal was relaxed beforehand in r²SCAN+rVV10 in VASP. The learned potential PET-MAD ranked its faces and endings, and with D3 chose the arrangement, and but for magnetic metals and some other magnets set the film's thinning and inner displacements and each slab's far face, which DFT holds as they are. r²SCAN+rVV10 in our DFT code (PAW, 480 eV, dipole correction) relaxed up to 6 Å on each side of the interface, and the same atoms of each slab alone, for up to three pairs of endings. The values are those of the pair with the highest work of separation less the cost of its two cuts, which is the potential's less what the bare slabs gain in DFT. Band edges are those of the unstrained bulk crystals in HSE06, plus any spin–orbit shift from r²SCAN in VASP, lined up by the atoms' potentials in each slab's middle, and followed to the interface along any field there.", "check_against_measurements": {"summary": "The valence offsets were compared with published measurements on 103 pairs, whatever face was measured, and the conduction offsets on 40, many of them derived from measured gaps. They were 0.91 and 0.93 eV off (root mean square). Half of the valence offsets were within 0.38 eV, but 19 missed by over 1 eV, and the worst by 3.9 eV. Sorted afterwards, those with a face that is said to be made neutral by a partly filled plane, or with a warning of a field, did no better than predicting no change, and those with a gap of over 6 eV were about 1.2 eV off. The work and the dipole are unchecked. About a fifth of the library was added after this comparison: most of its magnets, ordered alloys and semimetals, every crystal of over 24 atoms, and those with Pr, Nd or a noble gas.", "properties": {"valence offset": {"bar": "missed, with a mean error in a change of 0.92 eV, against a bar of 0.35 and 1.76 for predicting no change", "least_change_taken_as_resolved": "0.95 eV"}, "conduction offset": {"bar": "missed, with a mean error in a change of 0.70 eV, against a bar of 0.35 and 1.42 for predicting no change", "least_change_taken_as_resolved": "0.95 eV"}}}, "warnings": ["Nothing tests how far the two crystals would react in time, or whether this interface could be grown. Other faces, endings or oxygen contents can give very different values."], "caution": "Some of these results are doubtful; see the notes after them.", "substrate": {"formula": "V2O5", "space_group": "P2_1/m", "lattice_lengths_A": [6.248, 3.549, 6.996], "face": "(001)", "cells_in_the_ending": 1, "outer_planes_before_relaxing": "O, VO at 1.5 Å, O₂ at 2.2 Å, V at 2.8 Å", "on_the_relaxed_bare_face": "each element's outermost atom lies at a depth of 0.0 Å for O and 1.5 Å for V", "hse06_gap_eV": 2.83, "r2scan_rvv10_gap_without_spin_orbit_coupling_eV": 1.75, "spin_orbit_coupling_included": false, "bare_ionisation_energy_eV": 9.77, "bare_electron_affinity_eV": 6.94}, "film": {"formula": "ZnSiO3", "space_group": "C2/c", "lattice_lengths_A": [9.714, 9.108, 5.284], "face": "(110)", "cells_in_the_ending": 1, "outer_planes_before_relaxing": "O, ZnO at 0.5 Å, ZnSiO at 1.2 Å, O at 1.9 Å", "on_the_relaxed_bare_face": "each element's outermost atom lies at a depth of 0.0 Å for O, 0.6 Å for Zn and 1.0 Å for Si", "note": "The lattice lengths are the unstrained crystal's, and the bare levels the strained film's.", "hse06_gap_eV": 5.55, "r2scan_rvv10_gap_without_spin_orbit_coupling_eV": 4.15, "spin_orbit_coupling_included": true, "bare_ionisation_energy_eV": 9.29, "bare_electron_affinity_eV": 3.74}, "fit": "2 cells of ZnSiO₃(110) on 3 of V₂O₅(001), with [1-12] along [1-10], in 66.5 Å² and 246 atoms; the film is strained by +0.8% and −2.8% in the plane and +0.8% along its normal", "values": {"valence_offset_eV": 0.87, "conduction_offset_eV": 3.59, "work_of_separation_J_per_m2": 0.29, "shortest_distance_across_A": 2.1, "interface_dipole_eV": 0.39, "alignment": "staggered (type II), with the lower conduction edge in V₂O₅ and the higher valence edge in ZnSiO₃"}, "standard_errors": {}, "definitions": {"valence_offset_eV": "The film's valence edge less the substrate's.", "conduction_offset_eV": "The film's conduction edge less the substrate's.", "work_of_separation_J_per_m2": "The energy to part the interface into two relaxed slabs, with the film still strained.", "shortest_distance_across_A": "The shortest distance between an atom of the substrate and one of the film.", "interface_dipole_eV": "How far joining raises the film's levels against the substrate's, from where a common vacuum level puts them."}, "search": ["the learned potential PET-MAD, with D3's dispersion, relaxed 32 placings, and has a work of separation of 0.40 J/m² for this one", "V₂O₅ ends, before relaxing and in one cell of its face, in O, VO at 1.5 Å, O₂ at 2.2 Å, V at 2.8 Å", "ZnSiO₃ ends, before relaxing and in one cell of its face, in O, ZnO at 0.5 Å, ZnSiO at 1.2 Å, O at 1.9 Å"], "other_endings": [], "bonding": "shortest distance across 2.10 Å (Zn–O, the film's atom first); contacts within 1.17 times their covalent radii and 0.7 Å of both atoms' shortest: Zn–O 3.0 per nm² at 2.10–2.13 Å", "structure": {"cell_A": [[3.549, 6.248, 0.0], [-7.098, 6.248, 0.0], [0.0, 0.0, 56.0]], "symbols": "O O V O O V O O V O O V O O O O V O O V O O V O O V O O O O V O O V O O V O O V O O O O V O O V O O V O O V O O O O V O O V O O V O O V O O O O V O O V O O V O O V O O O O V O O V O O V O O V O O O O V O O V O O V O O V O O O O V O O V O O V O O V O O O Zn O O Si Zn O O O Si Si O O O Zn Si O O Zn O O Zn O O Si Zn O O O Si Si O O O Zn Si O O Zn O O Zn O O Si Zn O O O Si Si O O O Zn Si O O Zn O O Zn O O Si Zn O O O Si Si O O O Zn Si O O Zn O O Zn O O Si Zn O O O Si Si O O O Zn Si O O Zn O O Zn O O Si Zn O O O Si Si O O O Zn Si O O Zn O", "substrate_atoms": 126, "positions_from_the_learned_potential_A": [[-0.88, 8.13, 7.39], [-4.44, 5.88, 8.77], [-0.89, 7.73, 8.89], [-2.66, 7.76, 9.51], [-0.89, 9.63, 9.64], [-4.44, 4.91, 10.19], [-2.66, 11.46, 10.65], [-0.89, 7.07, 11.13], [-2.67, 7.38, 11.58], [-2.66, 8.91, 12.11], [-4.44, 4.53, 12.28], [-2.66, 10.82, 12.88], [-2.66, 6.4, 13.01], [-0.89, 8.2, 14.38], [-2.66, 10.4, 14.39], [-4.44, 5.95, 15.76], [-0.89, 7.8, 15.91], [-2.66, 7.81, 16.51], [-0.89, 9.67, 16.66], [-4.44, 4.97, 17.19], [-2.66, 11.54, 17.66], [-0.89, 7.1, 18.11], [-2.66, 7.41, 18.58], [-2.66, 8.96, 19.11], [-4.44, 4.58, 19.26], [-2.66, 10.83, 19.86], [-2.66, 6.44, 20.01], [-0.89, 8.24, 21.38], [-2.66, 10.43, 21.39], [-4.46, 6.02, 22.79], [-0.89, 7.86, 22.89], [-2.67, 7.89, 23.51], [-0.9, 9.75, 23.65], [-4.45, 5.02, 24.19], [-2.67, 11.58, 24.69], [-0.9, 7.21, 25.12], [-2.66, 7.55, 25.58], [-2.66, 9.04, 26.19], [-4.45, 4.68, 26.25], [-2.67, 11.02, 26.89], [-2.64, 6.51, 27.0], [-2.58, 10.67, 28.44], [-4.43, 8.13, 7.39], [2.66, 5.88, 8.77], [-4.43, 7.73, 8.89], [-6.21, 7.76, 9.51], [-4.44, 9.63, 9.64], [2.66, 4.91, 10.19], [0.88, 5.21, 10.65], [-4.44, 7.07, 11.13], [-6.21, 7.38, 11.58], [0.89, 2.66, 12.11], [-4.44, 10.78, 12.28], [0.88, 4.57, 12.88], [-6.21, 6.4, 13.01], [-4.44, 8.2, 14.38], [0.89, 4.15, 14.39], [2.66, 5.95, 15.76], [-4.44, 7.8, 15.91], [-6.21, 7.81, 16.51], [-4.44, 9.67, 16.66], [2.66, 4.97, 17.19], [0.89, 5.29, 17.66], [-4.44, 7.1, 18.11], [-6.21, 7.41, 18.58], [0.89, 2.71, 19.11], [-4.44, 10.83, 19.26], [0.89, 4.58, 19.86], [-6.21, 6.44, 20.01], [-4.44, 8.24, 21.38], [0.89, 4.18, 21.39], [2.68, 6.01, 22.77], [-4.44, 7.87, 22.89], [0.89, 1.64, 23.52], [-4.44, 9.76, 23.67], [2.67, 5.05, 24.19], [0.9, 5.36, 24.65], [-4.43, 7.23, 25.15], [-6.21, 7.56, 25.56], [0.88, 2.82, 26.14], [-4.44, 10.92, 26.37], [0.84, 4.76, 26.89], [-6.19, 6.57, 27.01], [0.63, 4.36, 28.41], [-0.88, 1.88, 7.39], [-0.89, 5.88, 8.77], [-0.89, 1.48, 8.89], [0.89, 7.76, 9.51], [-0.89, 3.38, 9.64], [-0.89, 4.91, 10.19], [-2.66, 5.21, 10.65], [-0.89, 0.82, 11.13], [0.88, 7.38, 11.58], [-2.66, 2.66, 12.11], [-0.89, 4.53, 12.28], [-2.66, 4.57, 12.88], [0.89, 6.4, 13.01], [-0.89, 1.95, 14.38], [-2.66, 4.15, 14.39], [-0.89, 5.95, 15.76], [-0.89, 1.55, 15.91], [0.89, 7.81, 16.51], [-0.89, 3.43, 16.66], [-0.89, 4.97, 17.19], [-2.66, 5.29, 17.66], [-0.89, 0.85, 18.11], [0.89, 7.41, 18.58], [-2.66, 2.71, 19.11], [-0.89, 4.58, 19.26], [-2.66, 4.58, 19.86], [0.89, 6.44, 20.01], [-0.89, 1.99, 21.38], [-2.66, 4.18, 21.39], [-0.89, 6.02, 22.76], [-0.89, 1.61, 22.89], [0.89, 7.87, 23.48], [-0.87, 3.5, 23.63], [-0.88, 5.03, 24.17], [-2.67, 5.31, 24.64], [-0.88, 0.95, 25.14], [0.88, 7.51, 25.53], [-2.66, 2.8, 26.01], [-0.88, 4.69, 26.18], [-2.66, 4.72, 26.76], [0.86, 6.56, 27.01], [-2.53, 4.12, 28.22], [-1.7, 10.31, 48.61], [0.78, 2.41, 48.0], [-5.32, 6.87, 48.16], [-4.67, 9.29, 47.15], [-5.36, 5.31, 47.64], [1.45, 7.54, 46.94], [-3.1, 11.44, 46.64], [-0.36, 1.95, 46.39], [-3.98, 5.39, 46.64], [-4.47, 10.63, 46.3], [0.06, 1.65, 44.86], [-5.51, 7.28, 44.86], [-4.36, 10.29, 44.72], [2.45, 6.86, 44.36], [-2.77, 10.83, 43.85], [-4.38, 6.9, 43.72], [0.04, 2.85, 43.77], [-4.74, 5.44, 43.18], [-3.64, 3.72, 42.99], [0.9, 8.05, 42.58], [-3.74, 10.61, 42.05], [-0.98, 2.44, 41.64], [0.13, 0.72, 41.45], [-1.07, 9.57, 40.96], [-3.73, 11.75, 40.89], [-5.39, 7.84, 40.79], [1.9, 5.5, 40.17], [-2.06, 2.23, 39.86], [-2.54, 11.4, 39.82], [-4.62, 4.45, 39.79], [-1.76, 1.69, 38.36], [-0.28, 0.99, 38.33], [-4.31, 3.91, 38.3], [-4.73, 6.88, 37.99], [2.56, 4.54, 37.36], [-6.19, 6.89, 37.27], [-1.76, 2.82, 37.19], [-2.95, 11.66, 36.7], [-1.85, 9.94, 36.51], [0.91, 1.77, 36.1], [-3.72, 4.34, 35.57], [-2.73, 2.41, 35.16], [1.93, 6.95, 35.04], [-2.84, 9.56, 34.46], [1.59, 5.5, 34.43], [-0.07, 1.56, 34.29], [-5.21, 5.54, 33.8], [-5.61, 8.46, 33.46], [2.78, 5.16, 33.37], [-2.83, 10.74, 33.34], [-5.32, 8.02, 31.93], [1.42, 7.15, 31.8], [-2.45, 10.34, 31.83], [-6.55, 7.03, 31.51], [-4.36, 4.67, 31.11], [-0.88, 0.78, 30.67], [-5.2, 9.27, 30.95], [2.47, 5.5, 30.13], [-3.54, 9.92, 30.14], [-0.96, 1.98, 29.64], [0.07, 4.07, 48.61], [-1.0, 8.66, 48.0], [-0.0, 6.87, 48.16], [-2.89, 3.04, 47.15], [-0.04, 5.31, 47.64], [-3.87, 7.54, 46.94], [-1.33, 5.19, 46.64], [-2.13, 8.2, 46.39], [1.35, 5.39, 46.64], [-2.7, 4.38, 46.3], [-1.72, 7.9, 44.86], [-0.19, 7.28, 44.86], [-2.59, 4.04, 44.72], [-2.88, 6.86, 44.36], [-1.0, 4.58, 43.85], [0.95, 6.9, 43.72], [-1.73, 9.1, 43.77], [0.58, 5.44, 43.18], [1.68, 3.72, 42.99], [-4.43, 8.05, 42.58], [-1.96, 4.36, 42.05], [-2.75, 8.69, 41.64], [-1.65, 6.97, 41.45], [0.7, 3.32, 40.96], [-1.96, 5.5, 40.89], [-0.06, 7.84, 40.79], [-3.42, 5.5, 40.17], [-3.84, 8.47, 39.86], [-0.77, 5.15, 39.82], [0.71, 4.45, 39.79], [-3.53, 7.94, 38.36], [-2.06, 7.24, 38.33], [1.01, 3.91, 38.3], [0.6, 6.88, 37.99], [-2.76, 4.54, 37.36], [-0.87, 6.89, 37.27], [-3.53, 9.06, 37.19], [-1.18, 5.41, 36.7], [-0.07, 3.69, 36.51], [-0.86, 8.02, 36.1], [1.6, 4.34, 35.57], [-4.51, 8.66, 35.16], [-3.37, 6.95, 35.03], [-1.07, 3.3, 34.4], [-3.72, 5.5, 34.44], [-1.84, 7.82, 34.28], [0.11, 5.53, 33.78], [-0.25, 8.41, 33.45], [-2.56, 5.14, 33.34], [-1.05, 4.49, 33.28], [0.01, 7.97, 31.92], [-3.89, 7.23, 31.9], [-0.68, 4.13, 31.75], [-1.25, 7.01, 31.52], [0.93, 4.67, 30.89], [-2.7, 7.05, 30.73], [0.09, 9.23, 30.95], [-2.94, 5.52, 30.25], [-1.83, 3.62, 30.1], [-2.79, 8.21, 29.67]], "relaxed_positions_A": [[-0.88, 8.13, 7.39], [-4.44, 5.88, 8.77], [-0.89, 7.73, 8.89], [-2.66, 7.76, 9.51], [-0.89, 9.63, 9.64], [-4.44, 4.91, 10.19], [-2.66, 11.46, 10.65], [-0.89, 7.07, 11.13], [-2.67, 7.38, 11.58], [-2.66, 8.91, 12.11], [-4.44, 4.53, 12.28], [-2.66, 10.82, 12.88], [-2.66, 6.4, 13.01], [-0.89, 8.2, 14.38], [-2.66, 10.4, 14.39], [-4.44, 5.95, 15.76], [-0.89, 7.8, 15.91], [-2.66, 7.81, 16.51], [-0.89, 9.67, 16.66], [-4.44, 4.97, 17.19], [-2.66, 11.54, 17.66], [-0.89, 7.1, 18.11], [-2.66, 7.41, 18.58], [-2.66, 8.96, 19.11], [-4.44, 4.58, 19.26], [-2.66, 10.83, 19.86], [-2.66, 6.44, 20.01], [-0.89, 8.24, 21.38], [-2.66, 10.43, 21.39], [-4.45, 6.01, 22.77], [-0.89, 7.86, 22.89], [-2.67, 7.88, 23.5], [-0.9, 9.74, 23.64], [-4.44, 5.03, 24.18], [-2.67, 11.58, 24.68], [-0.9, 7.17, 25.1], [-2.66, 7.49, 25.6], [-2.65, 9.01, 26.18], [-4.44, 4.65, 26.24], [-2.65, 10.96, 26.88], [-2.65, 6.48, 27.0], [-2.55, 10.63, 28.43], [-4.43, 8.13, 7.39], [2.66, 5.88, 8.77], [-4.43, 7.73, 8.89], [-6.21, 7.76, 9.51], [-4.44, 9.63, 9.64], [2.66, 4.91, 10.19], [0.88, 5.21, 10.65], [-4.44, 7.07, 11.13], [-6.21, 7.38, 11.58], [0.89, 2.66, 12.11], [-4.44, 10.78, 12.28], [0.88, 4.57, 12.88], [-6.21, 6.4, 13.01], [-4.44, 8.2, 14.38], [0.89, 4.15, 14.39], [2.66, 5.95, 15.76], [-4.44, 7.8, 15.91], [-6.21, 7.81, 16.51], [-4.44, 9.67, 16.66], [2.66, 4.97, 17.19], [0.89, 5.29, 17.66], [-4.44, 7.1, 18.11], [-6.21, 7.41, 18.58], [0.89, 2.71, 19.11], [-4.44, 10.83, 19.26], [0.89, 4.58, 19.86], [-6.21, 6.44, 20.01], [-4.44, 8.24, 21.38], [0.89, 4.18, 21.39], [2.68, 6.0, 22.76], [-4.43, 7.87, 22.9], [0.89, 1.63, 23.5], [-4.43, 9.75, 23.67], [2.67, 5.04, 24.19], [0.9, 5.36, 24.65], [-4.43, 7.19, 25.12], [-6.21, 7.51, 25.57], [0.89, 2.79, 26.13], [-4.43, 10.9, 26.35], [0.86, 4.69, 26.89], [-6.19, 6.54, 27.0], [0.68, 4.29, 28.4], [-0.88, 1.88, 7.39], [-0.89, 5.88, 8.77], [-0.89, 1.48, 8.89], [0.89, 7.76, 9.51], [-0.89, 3.38, 9.64], [-0.89, 4.91, 10.19], [-2.66, 5.21, 10.65], [-0.89, 0.82, 11.13], [0.88, 7.38, 11.58], [-2.66, 2.66, 12.11], [-0.89, 4.53, 12.28], [-2.66, 4.57, 12.88], [0.89, 6.4, 13.01], [-0.89, 1.95, 14.38], [-2.66, 4.15, 14.39], [-0.89, 5.95, 15.76], [-0.89, 1.55, 15.91], [0.89, 7.81, 16.51], [-0.89, 3.43, 16.66], [-0.89, 4.97, 17.19], [-2.66, 5.29, 17.66], [-0.89, 0.85, 18.11], [0.89, 7.41, 18.58], [-2.66, 2.71, 19.11], [-0.89, 4.58, 19.26], [-2.66, 4.58, 19.86], [0.89, 6.44, 20.01], [-0.89, 1.99, 21.38], [-2.66, 4.18, 21.39], [-0.89, 6.01, 22.75], [-0.88, 1.61, 22.89], [0.89, 7.86, 23.48], [-0.88, 3.49, 23.63], [-0.88, 5.03, 24.16], [-2.66, 5.32, 24.64], [-0.88, 0.92, 25.11], [0.88, 7.47, 25.55], [-2.67, 2.77, 26.02], [-0.88, 4.65, 26.19], [-2.65, 4.65, 26.77], [0.86, 6.52, 27.0], [-2.54, 4.08, 28.23], [-1.7, 10.32, 48.64], [0.78, 2.42, 48.03], [-5.32, 6.88, 48.19], [-4.66, 9.3, 47.18], [-5.35, 5.32, 47.68], [1.46, 7.55, 46.98], [-3.1, 11.45, 46.67], [-0.35, 1.96, 46.42], [-3.97, 5.4, 46.67], [-4.47, 10.64, 46.33], [0.06, 1.66, 44.9], [-5.51, 7.28, 44.89], [-4.36, 10.29, 44.75], [2.45, 6.86, 44.39], [-2.77, 10.84, 43.88], [-4.37, 6.91, 43.75], [0.05, 2.86, 43.8], [-4.74, 5.45, 43.21], [-3.64, 3.73, 43.02], [0.9, 8.06, 42.61], [-3.73, 10.62, 42.08], [-0.97, 2.45, 41.67], [0.13, 0.73, 41.48], [-1.06, 9.58, 40.99], [-3.73, 11.75, 40.92], [-5.38, 7.85, 40.83], [1.91, 5.51, 40.2], [-2.06, 2.23, 39.89], [-2.54, 11.4, 39.85], [-4.61, 4.45, 39.82], [-1.75, 1.7, 38.4], [-0.28, 0.99, 38.36], [-4.31, 3.92, 38.33], [-4.72, 6.89, 38.02], [2.57, 4.55, 37.39], [-6.18, 6.89, 37.3], [-1.75, 2.82, 37.22], [-2.95, 11.67, 36.74], [-1.84, 9.95, 36.54], [0.92, 1.78, 36.13], [-3.71, 4.34, 35.61], [-2.73, 2.42, 35.19], [1.93, 6.95, 35.04], [-2.84, 9.55, 34.45], [1.59, 5.49, 34.46], [-0.06, 1.56, 34.35], [-5.22, 5.54, 33.81], [-5.6, 8.43, 33.48], [2.76, 5.15, 33.36], [-2.84, 10.74, 33.35], [-5.34, 8.02, 31.94], [1.36, 7.06, 31.71], [-2.45, 10.36, 31.82], [-6.59, 7.07, 31.5], [-4.3, 4.71, 31.22], [-0.88, 0.78, 30.62], [-5.21, 9.31, 30.99], [2.51, 5.49, 30.08], [-3.55, 9.94, 30.17], [-0.98, 1.99, 29.6], [0.08, 4.07, 48.64], [-0.99, 8.66, 48.03], [0.0, 6.88, 48.19], [-2.89, 3.05, 47.18], [-0.03, 5.32, 47.68], [-3.87, 7.55, 46.98], [-1.32, 5.2, 46.67], [-2.13, 8.21, 46.42], [1.35, 5.4, 46.67], [-2.69, 4.39, 46.33], [-1.71, 7.91, 44.9], [-0.18, 7.28, 44.89], [-2.58, 4.04, 44.75], [-2.87, 6.86, 44.39], [-0.99, 4.59, 43.88], [0.95, 6.91, 43.75], [-1.73, 9.1, 43.8], [0.59, 5.45, 43.21], [1.69, 3.73, 43.02], [-4.42, 8.06, 42.61], [-1.96, 4.37, 42.08], [-2.74, 8.7, 41.67], [-1.64, 6.98, 41.48], [0.71, 3.33, 40.99], [-1.95, 5.51, 40.92], [-0.06, 7.85, 40.83], [-3.42, 5.51, 40.2], [-3.83, 8.48, 39.89], [-0.76, 5.15, 39.85], [0.71, 4.45, 39.82], [-3.53, 7.95, 38.4], [-2.05, 7.24, 38.36], [1.02, 3.92, 38.33], [0.6, 6.89, 38.02], [-2.76, 4.55, 37.39], [-0.86, 6.89, 37.3], [-3.52, 9.07, 37.22], [-1.17, 5.42, 36.74], [-0.07, 3.7, 36.54], [-0.86, 8.03, 36.13], [1.61, 4.34, 35.61], [-4.5, 8.67, 35.19], [-3.38, 6.96, 35.04], [-1.08, 3.29, 34.4], [-3.73, 5.5, 34.46], [-1.82, 7.81, 34.34], [0.1, 5.52, 33.78], [-0.23, 8.36, 33.47], [-2.58, 5.13, 33.34], [-1.07, 4.49, 33.3], [-0.01, 7.95, 31.92], [-3.94, 7.19, 31.84], [-0.68, 4.15, 31.76], [-1.29, 7.05, 31.49], [1.0, 4.77, 31.08], [-2.72, 7.06, 30.7], [0.11, 9.25, 30.99], [-2.93, 5.52, 30.21], [-1.81, 3.63, 30.15], [-2.84, 8.23, 29.64]], "largest_force_eV_per_A": 0.05}, "notes_on_the_results": {"warnings": ["The joined cell has next to no gap in r²SCAN, so the offsets depend on how the states there are filled."]}, "run_times": ["structure search with the learned potential PET-MAD and D3 (246 atoms): 949 s on 16 vCPUs (AMD EPYC).", "r²SCAN+rVV10 potentials and edges of a bulk crystal in our DFT code, 2 runs (14 to 20 atoms): 6 to 7 s each on 16 vCPUs (AMD EPYC).", "HSE06 band edges of a bulk crystal in our DFT code, 2 runs (14 to 20 atoms): 11 to 13 s each on 16 vCPUs (AMD EPYC).", "r²SCAN+rVV10 relaxation of a slab in our DFT code, 3 runs (120 to 246 atoms): 49 to 485 s each on 16 vCPUs (AMD EPYC, Intel Xeon).", "r²SCAN+rVV10 single point of a slab in our DFT code, 3 runs (120 to 246 atoms): 46 to 229 s each on 16 vCPUs (AMD EPYC, Intel Xeon)."]}